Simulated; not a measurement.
{"property": "local vibrational modes of a defect", "host": "β-Ga₂O₃", "formula": "Ga2O3", "defect": "an interstitial H paired with an interstitial H", "symbol": "H_i–H_i", "charge": "0", "space_group_of_the_host": "C2/m", "series": ["Local modes of an interstitial H paired with another defect, in β-Ga₂O₃", "Local modes of H_i–H_i in β-Ga₂O₃, by charge", "Local modes of H_i–H_i(0) across hosts"], "method": "Every value is calculated by DFT, and not measured, in the plane-wave PAW program VASP 6.6.1, and is in the meta-GGA r²SCAN unless it's under another method's name. The cell has 80 sites, on the lattice of r²SCAN in our DFT code, with one mean-value k-point, a cutoff of 500 eV and the PAW files Ga_d_GW, H_GW and O_GW_new. Each run began with a rough one in PBEsol. The form and spin that it starts from were the lowest at this charge in HSE06, in a search of many sites, shapes and spins in our DFT code, on an earlier build, in which this charge is stable for some Fermi levels. That leaves out states whose carrier spreads into the host's bands. Such a search misses a lower form in about 4% of cases. r²SCAN relaxed that start, and moved each light atom (H#2 and H#1) by ±0.02 Å along three axes. The other force constants began as the perfect supercell's in r²SCAN, with guessed springs for new bonds. Those that a local mode needs were then calculated, by further moves along it, until at least 95% of it lay along calculated moves. That analysis is by our own code. To compare methods, the screened hybrid HSE06 and the GGAs PBEsol and RPBE were each set to relax the defect in that cell, and to move it there along the highest of those modes, up to three (only the highest of a degenerate set), allowing for a small change in their shape. All keep that one lattice. Each method's own would change its values. A stretch's anharmonic levels solve Schrödinger's equation on r²SCAN's curve along that mode alone. That leaves out its coupling to bends, rotation and the neighbours' own motion, which matters most for H between two atoms or in a strong hydrogen bond. There is no dispersion term, spin–orbit coupling, temperature or zero-point expansion of the lattice.", "lab_check": "For modes of H, r²SCAN passed a check against 43 measured lines, mostly stretches, in Si, Ge, III–V and II–VI compounds and oxides. Taking the anharmonic fundamental where one is given, it was 3.3% off on average and 12% at worst, and its changes between defects in one host were 15% off, with the right sign in all 61 that were over 3%. Ten of those stretches have only a harmonic value, which was 5% too high on average. With the same anharmonic shifts, HSE06 was about 4% off (mostly too high), PBEsol 6% (mostly too low) and RPBE 3%. Over both H and heavier atoms, 45 isotope shifts were 4.6% off. Most of the measured lines were read in abstracts, reviews and tables, and no mode in a gap of the host's bands was among them.", "known_error": "In 95 defects in oxides, nitrides and other crystals with wide gaps, a cell of about twice this size changed local modes by 0.5% on average and 2.6% at most, but for one that relaxed otherwise. A 2×2×2 k-mesh changed those of about 120 defects by 0.2% on average and 3% at most. Harder PAW files at 950 eV changed 115 defects' modes by 0.5% on average and 7% at most. Moving every atom changed three defects' by at most 0.2%. A mode near a band's edge can count as local in one cell and not in another, and one can be missed if it's weakly localised, above all in a gap, or if it lies mostly on a displaced neighbour. Under 1,000 cm⁻¹ HSE06's values, which come from its forces, are now and then rough. ", "definitions": "A local mode here lies outside the perfect crystal's phonon bands (over 1% above their top, or in a gap and 2.5% clear of them), and has at least 30% of its kinetic energy on the light atoms and their neighbours. The defect's other atoms may have modes of their own, which are given apart, and only where they were calculated and lie over 2% above the bands. The point group is that of the atoms within about 3 Å of the defect, to 0.05 Å. Modes that it makes degenerate are given as one, at their mean, since the cell's shape and its k-points can split them, and can lower the point group too. Wavenumbers are harmonic unless they're called anharmonic, and are for each element's commonest isotope. Whether a mode shows in infrared absorption or Raman scattering isn't calculated. A light atom's force constants and own wavenumbers are with every other atom held, along its three principal axes, and aren't lines of a spectrum. Its quartiles are those of the wavenumbers among which its kinetic energy along that axis is shared once all atoms move. Inside the host's bands these are rough, since they rest mostly on the perfect crystal's force constants, and are no sharp lines. A small v is a vacancy.", "notes": ["In the search r²SCAN preferred a somewhat different structure, so in r²SCAN this one may be metastable."], "structure_in_r²SCAN": {"shape": "One H lies between the sites, with 1 H at 0.74 Å, 3 O at 1.95 to 2.07 Å and 2 Ga at 2.04 Å. One H lies between the sites, with 1 H at 0.74 Å, 3 O at 1.98 to 2.13 Å and 2 Ga at 2.05 to 2.06 Å. Those two atoms are 0.74 Å apart.", "point_group": "Cs", "atoms_Å": {"H#1": "0.000 0.000 0.000", "H#2": "-0.222 0.003 0.701"}, "largest_force_left_eV/Å": 0.004}, "electrons_in_r²SCAN": {"net_spin_μB": 0, "least_gap_within_one_spin_at_the_k_point_eV": 4.0, "energies_of_other_net_spins_above_it_unrelaxed_eV": {"2 μB": 4.02}}, "top_of_the_host's_phonon_bands_in_r²SCAN": "809 cm⁻¹, from the force constants of a perfect cell of 170 sites. Those lack the long-range field of the longest longitudinal optical waves, which may lie higher, or in a gap. Without that field a gap among the optical bands can also close, and a mode in it then isn't listed.", "local_modes": [{"r²SCAN_wavenumber_cm⁻¹": 4392, "degeneracy": 1, "lies": "443% above the host's phonon bands", "motion": "It mainly stretches H#1–H#2.", "shares_of_its_kinetic_energy": {"H#2": 0.5, "H#1": 0.5}, "moves_for_a_longest_of_1": {"H#1": "0.31 0.00 -0.95", "H#2": "-0.29 0.00 0.96"}, "changes_of_bonds_with_those_moves": {"H#1–H#2": 2.0}, "isotopes_in_r²SCAN": [{"change": "D in place of H at H#2 and H#1", "wavenumber_cm⁻¹": 3107, "shift_cm⁻¹": -1285.1, "ratio_of_H's_to_D's": 1.414}], "anharmonic_in_r²SCAN": {"fundamental_cm⁻¹": 4169, "change_from_the_harmonic_%": -5.1, "first_overtone_cm⁻¹": 8113, "fundamental_with_D_cm⁻¹": 2996, "ratio_of_H's_to_D's": 1.391, "change_in_H#1–H#2_in_Å_and_energy_in_eV": ["-0.314 4.285", "-0.157 0.648", "0.000 0.000", "0.157 0.322", "0.314 0.977", "0.471 1.707", "0.628 2.411"]}, "by_method_cm⁻¹": {"r²SCAN": 4392, "HSE06": 4401, "PBEsol": 4081, "RPBE": 4299}, "methods'_range_as_%_of_their_mean": 7.4}, {"r²SCAN_wavenumber_cm⁻¹": 1142, "degeneracy": 1, "lies": "41% above the host's phonon bands", "motion": "The H₂ molecule mainly rattles as a whole.", "shares_of_its_kinetic_energy": {"H#1": 0.48, "H#2": 0.47}, "moves_for_a_longest_of_1": {"H#1": "-1.00 0.01 -0.03", "H#2": "-0.99 0.00 -0.01"}, "isotopes_in_r²SCAN": [{"change": "D in place of H at H#2 and H#1", "wavenumber_cm⁻¹": 834, "shift_cm⁻¹": -307.1, "ratio_of_H's_to_D's": 1.368}], "by_method_cm⁻¹": {"r²SCAN": 1142, "HSE06": 1138, "PBEsol": 1103, "RPBE": 1148}, "methods'_range_as_%_of_their_mean": 4.0}, {"r²SCAN_wavenumber_cm⁻¹": 956, "degeneracy": 1, "lies": "18% above the host's phonon bands", "motion": "The H₂ molecule mainly rattles as a whole.", "shares_of_its_kinetic_energy": {"H#1": 0.75, "H#2": 0.14}, "moves_for_a_longest_of_1": {"H#1": "0.01 -1.00 -0.02", "H#2": "-0.01 -0.42 -0.03"}, "isotopes_in_r²SCAN": [{"change": "D in place of H at H#2 and H#1", "no_value": "It then mixes with other modes, or no longer counts as local."}], "by_method_cm⁻¹": {"r²SCAN": 956, "HSE06": 949, "PBEsol": 922, "RPBE": 982}, "methods'_range_as_%_of_their_mean": 6.3}, {"r²SCAN_wavenumber_cm⁻¹": 854, "degeneracy": 1, "lies": "6% above the host's phonon bands, but so near them that the longest longitudinal optical waves, which the cell lacks, may reach it", "motion": "The H₂ molecule mainly rattles as a whole.", "shares_of_its_kinetic_energy": {"H#2": 0.5, "H#1": 0.33}, "moves_for_a_longest_of_1": {"H#1": "0.37 0.04 -0.73", "H#2": "-0.33 0.01 -0.94"}, "isotopes_in_r²SCAN": [{"change": "D in place of H at H#2 and H#1", "no_value": "It then mixes with other modes, or no longer counts as local."}]}], "light_atoms_in_r²SCAN": [{"atom": "H#2", "neighbours_Å": {"H#1": 0.736}, "principal_axes": [{"axis": "-0.29 0.00 0.96", "force_constant_eV/Å²": 37.0, "own_wavenumber_cm⁻¹": 3159}, {"axis": "0.96 0.01 0.29", "force_constant_eV/Å²": 2.91, "own_wavenumber_cm⁻¹": 885}, {"axis": "0.00 -1.00 0.01", "force_constant_eV/Å²": 2.13, "own_wavenumber_cm⁻¹": 758}], "harmonic_zero_point_energy_saved_by_D_meV": 73}, {"atom": "H#1", "neighbours_Å": {"H#2": 0.736}, "principal_axes": [{"axis": "-0.33 0.00 0.94", "force_constant_eV/Å²": 36.9, "own_wavenumber_cm⁻¹": 3155}, {"axis": "0.03 -1.00 0.01", "force_constant_eV/Å²": 3.02, "own_wavenumber_cm⁻¹": 903}, {"axis": "0.94 0.03 0.33", "force_constant_eV/Å²": 2.54, "own_wavenumber_cm⁻¹": 828}], "harmonic_zero_point_energy_saved_by_D_meV": 74}], "bonds_by_method_Å": {"H#1–H#2": {"r²SCAN": 0.736, "HSE06": 0.739, "PBEsol": 0.764, "RPBE": 0.741}}, "host_crystal": {"primitive_cell_Å": ["0.0000 3.0398 0.0000", "-1.3888 0.0000 5.6410", "6.1283 -1.5199 0.0022"], "supercell_matrices": {"80 sites": [[-1, 1, -1], [2, 0, -1], [-3, -1, -1]]}}, "run_times": ["r²SCAN relaxation, force constants and local modes, in VASP, in the small cell (82 atoms): 3,740 s on 16 vCPUs (Intel Xeon).", "HSE06 relaxation and displacements, in VASP, in the small cell (82 atoms): 5,060 s on 32 vCPUs (AMD EPYC).", "PBEsol relaxation and displacements, in VASP, in the small cell (82 atoms): 584 s on 16 vCPUs (Intel Xeon).", "RPBE relaxation and displacements, in VASP, in the small cell (82 atoms): 679 s on 16 vCPUs (AMD EPYC).", "r²SCAN single point at another spin, in VASP, in the small cell (82 atoms): 208 s on 16 vCPUs (AMD EPYC)."]}